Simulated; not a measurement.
{"series": "Wet etching by H₃O⁺ (hydrolysis), with 6 further water molecules: Si–NH₂, with NH₂ or OH on the centre", "what_changes": "the number of OH groups on the centre", "about": "These values are gathered from the members' own records, and the series may have further members that aren't given here. A pair of members is compared in the methods that have both. The methods disagree on it if two put it in opposite orders, each by more than any stated margin, and it's otherwise too close to tell if one is within that margin. Signs are counted likewise. A percentage is null where the mean size is within the margin. Agreement between methods doesn't show that they're right.", "quantities": [{"quantity": "the free-energy barrier at 25 °C, in kJ/mol, as the largest rise from the separate reactants, their complex or an intermediate", "methods_and_checks": ["Each cluster is a free molecule, whose name gives the bond that breaks after a dash, or as atoms 1 and 2 of its SMILES, and one step's rate isn't a film's etch rate. The functionals' values are def2-TZVPD single points by PySCF 2.15.1, in SMD water unless another continuum is named, on B3LYP-D4's structures, which a learned potential proposed, and with B3LYP-D4's vibrations. Any CCSD(T) is Psi4 1.11's DLPNO, with MP2's correction to the basis limit and ωB97M-V's solvation. The separate reactants are the cluster alone, and the etchant with its waters, each at 1 mol/L but for water, which is pure. Every method's barrier is along the path whose top is the lowest found by ωB97M-V, though it may start from a minimum beside that path, and every method's highest free energy is on that same path, which needn't be the lowest by the other methods. These calculations missed their check against measurements. ωB97M-V's barriers are 13 kJ/mol (17%) off on average for molecules in water, and order 49 of 53 clearly different pairs rightly, but its differences are about as far off as the measured ones are large. Against films' etch rates it's 27 kJ/mol (30%) off for Si, Ge and their compounds, and 44 (54%) too low for metals' oxides. It orders only 24 of 35 clear pairs of films rightly, and wrongly makes nitride faster than silica in dilute HF, and Ge slower than Si in H₂O₂.", "Water's own path also runs in such a bath, so a barrier above water's doesn't mean that this etchant slows the step."], "members": [{"member": "Si(NH₂)₃–NH₂", "note": "Associative.", "ωB97M-V": 38.8, "PBE0-D3(BJ)": 40.1, "r²SCAN-D4": 42.0, "LC-ωPBE-D3(BJ)": 43.4, "ωB97M-V in C-PCM": 30.6}, {"member": "Si(OH)₃–NH₂", "note": "Associative.", "ωB97M-V": 24.7, "PBE0-D3(BJ)": 29.4, "r²SCAN-D4": 20.7, "LC-ωPBE-D3(BJ)": 30.5, "ωB97M-V in C-PCM": 25.0}], "agreement": {"margin": 4.0, "all methods": {"on_each_member's_sign": {"agree": 2, "disagree": 0}, "on_each_pair's_order": {"agree": 1, "disagree": 0}}, "PBE0-D3(BJ) against ωB97M-V": {"on_each_member's_sign": {"agree": 2, "disagree": 0}, "on_each_pair's_order": {"agree": 1, "disagree": 0}, "mean_difference": 3.0, "mean_absolute_difference_as_percent_of_the_mean_size": 9.4, "mean_absolute_difference_in_changes_between_members_as_percent_of_their_mean_size": 24.1}, "r²SCAN-D4 against ωB97M-V": {"on_each_member's_sign": {"agree": 2, "disagree": 0}, "on_each_pair's_order": {"agree": 1, "disagree": 0}, "mean_difference": -0.4, "mean_absolute_difference_as_percent_of_the_mean_size": 11.3, "mean_absolute_difference_in_changes_between_members_as_percent_of_their_mean_size": 51.1}, "LC-ωPBE-D3(BJ) against ωB97M-V": {"on_each_member's_sign": {"agree": 2, "disagree": 0}, "on_each_pair's_order": {"agree": 1, "disagree": 0}, "mean_difference": 5.2, "mean_absolute_difference_as_percent_of_the_mean_size": 16.4, "mean_absolute_difference_in_changes_between_members_as_percent_of_their_mean_size": 8.5}, "ωB97M-V in C-PCM against ωB97M-V": {"on_each_member's_sign": {"agree": 2, "disagree": 0}, "on_each_pair's_order": {"agree": 1, "disagree": 0}, "mean_difference": -3.95, "mean_absolute_difference_as_percent_of_the_mean_size": 13.4, "mean_absolute_difference_in_changes_between_members_as_percent_of_their_mean_size": 60.3}}}, {"quantity": "the path's highest free energy above the separate reactants at 25 °C, in kJ/mol", "methods_and_checks": ["Each cluster is a free molecule, whose name gives the bond that breaks after a dash, or as atoms 1 and 2 of its SMILES, and one step's rate isn't a film's etch rate. The functionals' values are def2-TZVPD single points by PySCF 2.15.1, in SMD water unless another continuum is named, on B3LYP-D4's structures, which a learned potential proposed, and with B3LYP-D4's vibrations. Any CCSD(T) is Psi4 1.11's DLPNO, with MP2's correction to the basis limit and ωB97M-V's solvation. The separate reactants are the cluster alone, and the etchant with its waters, each at 1 mol/L but for water, which is pure. Every method's barrier is along the path whose top is the lowest found by ωB97M-V, though it may start from a minimum beside that path, and every method's highest free energy is on that same path, which needn't be the lowest by the other methods. These calculations missed their check against measurements. ωB97M-V's barriers are 13 kJ/mol (17%) off on average for molecules in water, and order 49 of 53 clearly different pairs rightly, but its differences are about as far off as the measured ones are large. Against films' etch rates it's 27 kJ/mol (30%) off for Si, Ge and their compounds, and 44 (54%) too low for metals' oxides. It orders only 24 of 35 clear pairs of films rightly, and wrongly makes nitride faster than silica in dilute HF, and Ge slower than Si in H₂O₂.", "Water's own path also runs in such a bath, so a barrier above water's doesn't mean that this etchant slows the step."], "members": [{"member": "Si(NH₂)₃–NH₂", "ωB97M-V": -5.2, "PBE0-D3(BJ)": -10.0, "r²SCAN-D4": -8.7, "LC-ωPBE-D3(BJ)": -7.7, "ωB97M-V in C-PCM": 2.1}, {"member": "Si(OH)₃–NH₂", "ωB97M-V": 11.1, "PBE0-D3(BJ)": 12.2, "r²SCAN-D4": 1.5, "LC-ωPBE-D3(BJ)": 20.9, "ωB97M-V in C-PCM": 9.9}], "agreement": {"margin": 4.0, "all methods": {"on_each_member's_sign": {"agree": 0, "disagree": 0, "too_close_to_tell": 2}, "on_each_pair's_order": {"agree": 1, "disagree": 0}}, "PBE0-D3(BJ) against ωB97M-V": {"on_each_member's_sign": {"agree": 2, "disagree": 0}, "on_each_pair's_order": {"agree": 1, "disagree": 0}, "mean_difference": -1.85, "mean_absolute_difference_as_percent_of_the_mean_size": 36.2, "mean_absolute_difference_in_changes_between_members_as_percent_of_their_mean_size": 36.2}, "r²SCAN-D4 against ωB97M-V": {"on_each_member's_sign": {"agree": 1, "disagree": 0, "too_close_to_tell": 1}, "on_each_pair's_order": {"agree": 1, "disagree": 0}, "mean_difference": -6.55, "mean_absolute_difference_as_percent_of_the_mean_size": 80.4, "mean_absolute_difference_in_changes_between_members_as_percent_of_their_mean_size": 37.4}, "LC-ωPBE-D3(BJ) against ωB97M-V": {"on_each_member's_sign": {"agree": 2, "disagree": 0}, "on_each_pair's_order": {"agree": 1, "disagree": 0}, "mean_difference": 3.65, "mean_absolute_difference_as_percent_of_the_mean_size": 75.5, "mean_absolute_difference_in_changes_between_members_as_percent_of_their_mean_size": 75.5}, "ωB97M-V in C-PCM against ωB97M-V": {"on_each_member's_sign": {"agree": 1, "disagree": 0, "too_close_to_tell": 1}, "on_each_pair's_order": {"agree": 1, "disagree": 0}, "mean_difference": 3.05, "mean_absolute_difference_as_percent_of_the_mean_size": 52.1, "mean_absolute_difference_in_changes_between_members_as_percent_of_their_mean_size": 52.1}}}]}